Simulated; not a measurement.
{"formula": "ScTaNi4Al2", "space_group": "P4/mmm", "property": "Bader charges", "method": {"name": "r²SCAN, with Bader's analysis of the density", "program": "our DFT code", "known_error": "In our tests on over 100 crystals, our DFT code's and VASP's mean charges of an element differed by 0.01 e in the median, and by about 0.3 e at most, in perchlorates, where our DFT code's match a calculation with all the electrons."}, "notes": ["Sites are numbered by element in the order of the structure's list, and are given only where an element's atoms differ by 0.05 e or more.", "A Bader charge is not an oxidation state: in a salt it's usually smaller, and in an alloy it also counts how the atoms share the space.", "Our own script averages the atoms' charges, and gives any maximum of the density on a bond between two like atoms of a non-metal or metalloid to those atoms.", "Electrons between the atoms, as in an electride, count as an atom's unless the density has a maximum there.", "The values leave out spin–orbit coupling."], "values": {"mean_charges_e": {"Sc": 1.53, "Ta": 1.18, "Ni": -1.35, "Al": 1.35}, "charges_of_unlike_sites_e": {"Al1": 1.7, "Al2": 1.0}, "mean_basin_volumes_Å3": {"Sc": 9.9, "Ta": 13.4, "Ni": 16.6, "Al": 8.5}}, "structure": {"cell": {"a": 4.24, "c": 5.954}, "sites": [["Sc", "1a", 0, 0, 0], ["Ta", "1d", 0.5, 0.5, 0.5], ["Ni", "4i", 0, 0.5, 0.2671], ["Al", "1b", 0, 0, 0.5], ["Al", "1c", 0.5, 0.5, 0]], "relaxed_in": "r²SCAN", "starting_structure": "a guess, made by putting other elements into another crystal's structure, and relaxing or resizing it with learned potentials"}, "ground_state": {"method": "r²SCAN", "program": "our DFT code", "energy_above_hull_meV_per_atom": 0, "magnetic_order": "none"}, "run_times": {"this_property": ["Our DFT code, r²SCAN single point with Bader charges (8 atoms, 768 k-points): 35 s on 4 vCPUs (AMD EPYC)."]}}